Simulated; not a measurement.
{"material": "P6₃/mmc Hf₂S(10-12) on I-42d CuAlSe₂(110)", "family": "metals on semiconductors and insulators", "design": {"substrate": "CuAlSe2", "film": "Hf2S", "fit": 1}, "method": "One abrupt interface between two stoichiometric slabs in vacuum, at 0 K, with the film strained to the substrate. Indices are on the axes of each space group's standard setting. Each crystal was relaxed beforehand in r²SCAN+rVV10 in VASP. The learned potential PET-MAD ranked its faces and endings, and with D3 chose the arrangement, and but for magnetic metals and some other magnets set the film's thinning and inner displacements and each slab's far face, which DFT holds as they are. r²SCAN+rVV10 in our DFT code (PAW, 480 eV, dipole correction) relaxed up to 6 Å on each side of the interface, and the same atoms of each slab alone, for up to three pairs of endings. The values are those of the pair with the highest work of separation less the cost of its two cuts, which is the potential's less what the bare slabs gain in DFT. Band edges are those of the unstrained bulk crystals in HSE06, plus any spin–orbit shift from r²SCAN in VASP, lined up by the atoms' potentials in each slab's middle, and followed to the interface along any field there.", "check_against_measurements": {"summary": "The barriers were compared with published measurements on 249 pairs, whatever face was measured and with a pair's two barriers related by its measured gap, and were 0.45 eV off for electrons and 0.53 for holes (root mean square), with the largest misses on wide gaps. Their differences between two substrates under one metal beat predicting none, though for electrons only narrowly without the gaps of over 5 eV, but those between two metals on one substrate didn't: they were 0.44 eV off against 0.38, though 70% of those measured at 0.2 eV or more had the right sign. The works were compared with those of 62 pairs, mostly from liquid drops on ceramics or glass and then raised by 28% (the median by which the solid metals' calculated surface energies exceed their liquids' measured surface tensions), and were 0.76 J/m² too high on average, most of all on nitrides, SiC and diamond, and their differences were worse than predicting none (1.04 against 0.54 J/m²). The dipole is unchecked. Where two metals' barriers were calculated to differ by 0.65 eV or more, the measured difference was typically a third of that, so a ranking of metals is the calculation's, and may not hold in real contacts. The 25 electron barriers that were calculated at 0.6 eV or less, with 1.5 eV or more for holes, were 0.5 eV too low on average. About a fifth of the library was added after this comparison: most of its magnets, ordered alloys and semimetals, every crystal of over 24 atoms, and those with Pr, Nd or a noble gas. Eleven electron barriers with those metals, seven of them Cr's, were then 0.77 eV off, or 0.43 without Cr on BN, which was 2.2 eV too low. Three more were stopped unfinished.", "properties": {"electron barrier": {"bar": "missed, with an error in a change of substrate of 0.63 eV, against a bar of 0.40 and 1.31 for predicting no change", "least_change_taken_as_resolved": "0.65 eV"}, "hole barrier": {"bar": "missed, with an error in a change of substrate of 0.80 eV, against a bar of 0.40 and 1.71 for predicting no change", "least_change_taken_as_resolved": "0.8 eV"}}, "failed": {"a barrier's change between two metals on one substrate": "an error of 0.44 eV, against a bar of 0.40 and 0.38 for predicting no change", "work of separation": "an error in a change of 1.04 J/m², against a bar of 0.45 and 0.54 for predicting no change"}}, "known_limit": "Against measurements of liquid metals on crystals with a gap, this method's works of separation did worse than predicting no change. They are those of ideal, clean faces, and can be many times the measured ones, above all on diamond, SiC and nitrides. Our DFT code often warns that a k-mesh, which is shifted off Γ, lacks the crystal's symmetry. For 107 bulk crystals with that warning, the HSE06 gaps were within 0.1 eV of VASP's. Its effect on the slabs is untested.", "warnings": ["Nothing tests how far the two crystals would react in time, or whether this interface could be grown. Other faces, endings or oxygen contents can give very different values."], "caution": "Some of these results are doubtful; see the notes after them.", "substrate": {"formula": "CuAlSe2", "space_group": "I-42d", "lattice_lengths_A": [5.575, 5.575, 11.013], "face": "(110)", "cells_in_the_ending": 1, "outer_planes_before_relaxing": "CuAlSe₂, CuAlSe₂ at 2.0 Å", "on_the_relaxed_bare_face": "each element's outermost atom lies at a depth of 0.0 Å for Se, 1.0 Å for Cu and 1.1 Å for Al", "hse06_gap_eV": 2.31, "r2scan_rvv10_gap_without_spin_orbit_coupling_eV": 1.52, "spin_orbit_coupling_included": true, "bare_ionisation_energy_eV": 6.0, "bare_electron_affinity_eV": 3.69}, "film": {"formula": "Hf2S", "space_group": "P6_3/mmc", "lattice_lengths_A": [3.366, 3.366, 11.71], "face": "(10-12)", "cells_in_the_ending": 1, "outer_planes_before_relaxing": "Hf, Hf at 0.7 Å, Hf₂S₂ at 1.7 Å, Hf at 2.6 Å", "on_the_relaxed_bare_face": "each element's outermost atom lies at a depth of 0.0 Å for Hf and 1.3 Å for S", "note": "The lattice lengths are the unstrained crystal's, and the bare levels the strained film's.", "bare_work_function_eV": 3.93}, "fit": "2 cells of Hf₂S(10-12) on 2 of CuAlSe₂(110), with [1-210] along [1-11], in 86.8 Å² and 156 atoms; the film is strained by +3.3% and −4.6% in the plane and +0.5% along its normal", "values": {"electron_barrier_eV": 0.75, "hole_barrier_eV": 1.56, "work_of_separation_J_per_m2": 2.31, "shortest_distance_across_A": 2.6, "interface_dipole_eV": -0.51}, "standard_errors": {}, "definitions": {"electron_barrier_eV": "The substrate's conduction edge less the Fermi level.", "hole_barrier_eV": "The Fermi level less the substrate's valence edge.", "work_of_separation_J_per_m2": "The energy to part the interface into two relaxed slabs, with the film still strained.", "shortest_distance_across_A": "The shortest distance between an atom of the substrate and one of the film.", "interface_dipole_eV": "How far joining raises the film's levels against the substrate's, from where a common vacuum level puts them."}, "search": ["the learned potential PET-MAD, with D3's dispersion, relaxed 48 placings of 3 pairs of endings, and has a work of separation of 2.38 J/m² for this one", "CuAlSe₂ ends, before relaxing and in one cell of its face, in CuAlSe₂, CuAlSe₂ at 2.0 Å", "Hf₂S ends, before relaxing and in one cell of its face, in Hf, Hf at 0.7 Å, Hf₂S₂ at 1.7 Å, Hf at 2.6 Å"], "other_endings": ["in the same DFT with Hf₂S ending in Hf, Hf₂S₂ at 1.0 Å, Hf at 1.9 Å, Hf at 2.6 Å, which ranks 0.56 J/m² behind: electron barrier 0.96 eV, hole barrier 1.35 eV, dipole −1.12 eV and work of separation 1.71 J/m², with a bare work function of 3.52 eV for Hf₂S and S–Al nearest across (its joined cell's furthest atom, of Al, moved 1.85 Å; less sure, for a rearranged joined cell)", "in the same DFT with Hf₂S ending in Hf₂S₂, Hf at 1.0 Å, Hf at 1.7 Å, Hf₂S₂ at 2.7 Å, which ranks 1.15 J/m² behind: electron barrier 0.85 eV, hole barrier 1.46 eV, dipole −0.44 eV and work of separation 1.19 J/m², with a bare work function of 4.10 eV for Hf₂S and S–Al nearest across (its joined cell's furthest atom, of Se, moved 1.17 Å)"], "bonding": "shortest distance across 2.60 Å (Hf–Se, the film's atom first); contacts within 1.17 times their covalent radii and 0.7 Å of both atoms' shortest: Hf–Se 11.5 per nm² at 2.60–3.15 Å, Hf–Al 6.9 per nm² at 2.61–3.19 Å, Hf–Cu 8.1 per nm² at 2.65–3.11 Å", "structure": {"cell_A": [[6.772, 0.0, 0.0], [2.408, 12.822, 0.0], [0.0, 0.0, 50.4]], "symbols": "Se Cu Al Se Se Cu Al Se Se Cu Al Se Se Cu Al Se Se Cu Al Se Se Cu Al Se Se Cu Al Se Se Cu Al Se Se Cu Al Se Se Cu Al Se Se Cu Al Se Se Cu Al Se Se Cu Al Se Se Cu Al Se Se Cu Al Se Se Cu Al Se Se Cu Al Se Se Cu Al Se Se Cu Al Se Se Cu Al Se Se Cu Al Se Se Cu Al Se Se Cu Al Se Se Cu Al Se Hf S S Hf Hf Hf Hf S S Hf Hf Hf Hf S S Hf Hf Hf Hf S S Hf Hf Hf Hf S S Hf Hf Hf Hf S S Hf Hf Hf Hf S S Hf Hf Hf Hf S S Hf Hf Hf Hf S S Hf Hf Hf Hf S S Hf Hf Hf", "substrate_atoms": 96, "positions_from_the_learned_potential_A": [[3.43, 2.43, 7.48], [5.29, 3.4, 8.49], [3.07, 0.43, 8.52], [5.69, 5.7, 7.88], [2.34, 5.48, 9.81], [2.54, 2.91, 9.62], [9.13, 12.81, 9.83], [6.88, 2.39, 9.88], [5.7, 5.61, 11.81], [5.8, 12.8, 11.74], [5.72, 3.22, 11.79], [3.46, 2.4, 11.82], [6.8, 2.41, 13.76], [6.77, 0.0, 13.77], [2.3, 3.21, 13.77], [2.32, 5.6, 13.78], [3.41, 2.4, 15.74], [5.68, 3.21, 15.74], [3.39, 0.0, 15.74], [5.71, 5.62, 15.75], [2.33, 5.62, 17.71], [2.3, 3.21, 17.71], [6.77, 0.0, 17.71], [6.8, 2.4, 17.72], [5.7, 5.6, 19.68], [3.39, 0.0, 19.69], [5.68, 3.21, 19.69], [3.42, 2.41, 19.69], [6.8, 2.41, 21.65], [6.77, 0.0, 21.66], [2.3, 3.21, 21.66], [2.32, 5.6, 21.67], [3.41, 2.4, 23.62], [5.68, 3.21, 23.63], [3.39, 0.0, 23.63], [5.71, 5.62, 23.64], [2.35, 5.51, 25.51], [2.4, 3.09, 25.71], [2.44, 12.82, 25.63], [6.87, 2.39, 25.59], [5.61, 5.59, 27.57], [3.4, 0.02, 27.81], [5.74, 3.17, 27.54], [3.49, 2.45, 27.77], [7.06, 2.54, 29.46], [2.67, 12.58, 30.08], [2.75, 0.44, 30.29], [2.01, 5.79, 29.27], [8.02, 8.85, 7.48], [3.1, 9.81, 8.49], [7.66, 6.84, 8.52], [3.5, 12.11, 7.88], [6.93, 11.89, 9.81], [7.13, 9.32, 9.62], [4.54, 6.4, 9.83], [4.7, 8.8, 9.88], [3.52, 12.02, 11.81], [1.21, 6.39, 11.74], [3.53, 9.63, 11.79], [8.05, 8.81, 11.82], [4.62, 8.82, 13.76], [4.59, 6.41, 13.77], [6.88, 9.62, 13.77], [6.91, 12.01, 13.78], [8.0, 8.81, 15.74], [3.5, 9.62, 15.74], [7.98, 6.41, 15.74], [3.53, 12.03, 15.75], [6.92, 12.03, 17.71], [6.88, 9.62, 17.71], [4.59, 6.41, 17.71], [4.61, 8.81, 17.72], [3.52, 12.01, 19.68], [7.98, 6.41, 19.69], [3.5, 9.62, 19.69], [8.01, 8.82, 19.69], [4.62, 8.82, 21.65], [4.59, 6.41, 21.66], [6.88, 9.62, 21.66], [6.91, 12.01, 21.67], [8.0, 8.81, 23.62], [3.5, 9.62, 23.63], [7.98, 6.41, 23.63], [3.53, 12.03, 23.64], [6.89, 12.14, 25.66], [6.8, 9.79, 25.43], [4.56, 6.42, 25.56], [4.62, 8.81, 25.57], [3.53, 11.98, 27.64], [7.8, 6.48, 27.2], [3.42, 9.57, 27.47], [7.93, 8.84, 27.3], [4.34, 8.7, 29.49], [4.43, 6.12, 29.82], [7.19, 9.26, 29.55], [7.16, 11.7, 29.52], [4.36, 4.21, 42.8], [4.22, 8.7, 42.9], [2.69, 2.31, 42.92], [2.59, 6.73, 42.66], [6.16, 0.0, 41.75], [2.46, 9.86, 41.32], [6.13, 3.01, 40.31], [2.55, 7.5, 40.21], [4.48, 1.08, 40.17], [4.32, 5.52, 40.1], [3.84, 11.49, 39.27], [4.17, 8.61, 38.58], [4.63, 1.76, 37.67], [4.33, 6.23, 37.59], [8.84, 12.62, 37.58], [2.75, 4.26, 37.49], [5.64, 10.24, 36.61], [2.57, 7.34, 35.96], [6.45, 0.5, 34.98], [2.84, 4.94, 34.97], [3.87, 11.32, 34.98], [4.62, 3.0, 34.9], [4.04, 8.93, 33.94], [4.38, 5.98, 33.18], [3.9, 12.02, 32.5], [4.77, 3.62, 32.15], [2.33, 10.02, 32.25], [3.15, 1.69, 32.58], [5.95, 7.72, 31.52], [2.99, 3.55, 30.22], [0.97, 4.21, 42.8], [7.61, 8.7, 42.9], [6.08, 2.31, 42.92], [5.97, 6.73, 42.66], [2.77, 0.0, 41.75], [5.85, 9.86, 41.32], [2.75, 3.01, 40.31], [5.93, 7.5, 40.21], [1.09, 1.08, 40.17], [7.71, 5.52, 40.1], [7.22, 11.49, 39.27], [7.55, 8.61, 38.58], [1.24, 1.76, 37.67], [7.72, 6.23, 37.59], [5.45, 12.62, 37.58], [6.14, 4.26, 37.49], [2.26, 10.24, 36.61], [5.94, 7.34, 35.92], [3.08, 0.47, 35.15], [6.18, 4.96, 34.93], [7.27, 11.37, 34.93], [1.22, 3.0, 34.87], [7.49, 9.02, 33.99], [7.82, 6.12, 33.39], [7.3, 12.05, 32.26], [1.43, 3.68, 32.34], [5.68, 10.09, 32.36], [6.55, 1.72, 32.11], [2.36, 7.64, 31.25], [6.66, 4.95, 30.73]], "relaxed_positions_A": [[3.43, 2.43, 7.48], [5.29, 3.4, 8.49], [3.07, 0.43, 8.52], [5.69, 5.7, 7.88], [2.34, 5.48, 9.81], [2.54, 2.91, 9.62], [9.13, 12.81, 9.83], [6.88, 2.39, 9.88], [5.7, 5.61, 11.81], [5.8, 12.8, 11.74], [5.72, 3.22, 11.79], [3.46, 2.4, 11.82], [6.8, 2.41, 13.76], [6.77, 0.0, 13.77], [2.3, 3.21, 13.77], [2.32, 5.6, 13.78], [3.41, 2.4, 15.74], [5.68, 3.21, 15.74], [3.39, 0.0, 15.74], [5.71, 5.62, 15.75], [2.33, 5.62, 17.71], [2.3, 3.21, 17.71], [6.77, 0.0, 17.71], [6.8, 2.4, 17.72], [5.7, 5.6, 19.68], [3.39, 0.0, 19.69], [5.68, 3.21, 19.69], [3.42, 2.41, 19.69], [6.8, 2.41, 21.65], [6.77, 0.0, 21.66], [2.3, 3.21, 21.66], [2.32, 5.6, 21.67], [3.41, 2.4, 23.62], [5.68, 3.21, 23.63], [3.39, 0.0, 23.63], [5.71, 5.62, 23.64], [2.37, 5.51, 25.5], [2.39, 3.09, 25.73], [2.44, 12.83, 25.64], [6.85, 2.41, 25.61], [5.63, 5.59, 27.57], [3.4, 0.07, 27.8], [5.7, 3.17, 27.57], [3.45, 2.48, 27.83], [7.06, 2.51, 29.43], [2.65, 12.56, 30.06], [2.72, 0.53, 30.32], [2.0, 5.79, 29.28], [8.02, 8.85, 7.48], [3.1, 9.81, 8.49], [7.66, 6.84, 8.52], [3.5, 12.11, 7.88], [6.93, 11.89, 9.81], [7.13, 9.32, 9.62], [4.54, 6.4, 9.83], [4.7, 8.8, 9.88], [3.52, 12.02, 11.81], [1.21, 6.39, 11.74], [3.53, 9.63, 11.79], [8.05, 8.81, 11.82], [4.62, 8.82, 13.76], [4.59, 6.41, 13.77], [6.88, 9.62, 13.77], [6.91, 12.01, 13.78], [8.0, 8.81, 15.74], [3.5, 9.62, 15.74], [7.98, 6.41, 15.74], [3.53, 12.03, 15.75], [6.92, 12.03, 17.71], [6.88, 9.62, 17.71], [4.59, 6.41, 17.71], [4.61, 8.81, 17.72], [3.52, 12.01, 19.68], [7.98, 6.41, 19.69], [3.5, 9.62, 19.69], [8.01, 8.82, 19.69], [4.62, 8.82, 21.65], [4.59, 6.41, 21.66], [6.88, 9.62, 21.66], [6.91, 12.01, 21.67], [8.0, 8.81, 23.62], [3.5, 9.62, 23.63], [7.98, 6.41, 23.63], [3.53, 12.03, 23.64], [6.89, 12.15, 25.66], [6.81, 9.79, 25.45], [4.58, 6.42, 25.58], [4.62, 8.82, 25.57], [3.53, 12.0, 27.65], [7.83, 6.48, 27.19], [3.44, 9.58, 27.49], [7.96, 8.84, 27.31], [4.38, 8.7, 29.5], [4.41, 6.16, 29.8], [7.16, 9.28, 29.54], [7.12, 11.73, 29.51], [4.36, 4.18, 42.84], [4.23, 8.67, 42.94], [2.7, 2.28, 42.96], [2.59, 6.7, 42.7], [6.16, -0.03, 41.78], [2.47, 9.83, 41.35], [6.14, 2.98, 40.35], [2.56, 7.47, 40.25], [4.49, 1.05, 40.21], [4.33, 5.48, 40.14], [3.84, 11.46, 39.3], [4.17, 8.58, 38.61], [4.63, 1.73, 37.71], [4.34, 6.2, 37.63], [8.84, 12.59, 37.62], [2.76, 4.23, 37.53], [5.65, 10.21, 36.65], [2.58, 7.31, 35.98], [6.44, 0.48, 34.99], [2.84, 4.92, 35.0], [3.87, 11.3, 34.99], [4.64, 2.96, 34.93], [4.05, 8.91, 33.96], [4.36, 5.97, 33.21], [3.89, 12.01, 32.51], [4.78, 3.6, 32.23], [2.33, 9.98, 32.26], [3.12, 1.67, 32.63], [5.98, 7.7, 31.55], [3.07, 3.67, 30.34], [0.98, 4.18, 42.84], [7.61, 8.67, 42.94], [6.09, 2.28, 42.96], [5.98, 6.7, 42.7], [2.78, -0.03, 41.78], [5.85, 9.83, 41.35], [2.75, 2.98, 40.35], [5.94, 7.47, 40.25], [1.1, 1.05, 40.21], [7.71, 5.48, 40.14], [7.23, 11.46, 39.3], [7.56, 8.58, 38.61], [1.25, 1.73, 37.71], [7.72, 6.2, 37.63], [5.46, 12.59, 37.62], [6.14, 4.23, 37.53], [2.26, 10.21, 36.65], [5.95, 7.32, 35.93], [3.08, 0.45, 35.18], [6.19, 4.94, 34.97], [7.28, 11.34, 34.95], [1.23, 2.96, 34.91], [7.53, 8.97, 34.01], [7.85, 6.07, 33.38], [7.29, 12.02, 32.26], [1.4, 3.67, 32.35], [5.69, 10.07, 32.39], [6.56, 1.69, 32.06], [2.35, 7.58, 31.26], [6.53, 4.87, 30.74]], "largest_force_eV_per_A": 0.046}, "notes_on_the_results": {"warnings": ["The joined cell has rearranged, moving an atom of Al in CuAlSe₂ by 2.8 Å, and another search could end elsewhere.", "The crystals have begun to react or mix, and the values include that. These atoms have lost at least half of their shortest bonds to their own crystal, and are bonded to the other: 1 Al of CuAlSe₂ (from Se to Hf)."]}, "run_times": ["structure search with the learned potential PET-MAD and D3 (156 atoms): 424 s on 16 vCPUs (AMD EPYC).", "r²SCAN+rVV10 potentials and edges of a bulk crystal in our DFT code (8 atoms): 7 s on 16 vCPUs (AMD EPYC).", "HSE06 band edges of a bulk crystal in our DFT code (8 atoms): 10 s on 16 vCPUs (AMD EPYC).", "r²SCAN+rVV10 relaxation of a slab in our DFT code, 7 runs (60 to 156 atoms): 230 to 2,317 s each on 16 vCPUs (Intel Xeon).", "r²SCAN+rVV10 single point of a slab in our DFT code, 3 runs (156 atoms): 686 to 937 s each on 60 vCPUs (Intel Xeon).", "r²SCAN+rVV10 single point of a slab in our DFT code, 4 runs (60 to 96 atoms): 147 to 440 s each on 16 vCPUs (Intel Xeon)."]}